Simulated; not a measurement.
{"property": "segregation of a dopant, solute or vacancy to a planar fault", "host": "CdS", "host_structure": "wurtzite", "fault": "I2 stacking fault on (0 0 0 1)", "guest": "Ga on a site of Cd, at a charge of +1", "series": ["Guests on sites of Cd at the I2 stacking fault on (0 0 0 1) in wurtzite CdS"], "definition": "A segregation energy is that of the cell with the guest at a site, less that with it at the reference, 13.1 Å from the fault's middle. A negative one means that the fault binds the guest. The cell has a uniform background of opposite charge, and no free carriers. The record is for this charge alone, which needn't be the stable one. The fault is polar: in r²SCAN an electron's potential energy steps by −0.079 eV across it, as the height rises towards the cation face. So a positive guest lies 0.079 eV higher anywhere above the fault, until free carriers screen the step. Its energies are shifted to count from the crystal on the other side, with the repeated cell's own field taken out. Every method takes r²SCAN's step, so they agree more than they otherwise would.", "method": "r²SCAN, with plane waves and PAW, in a fixed periodic cell of 192 sites, in which the faults lie 27 Å apart and the guest 14.4 Å from its images. The learned potential PET-MAD, which knows no charge, relaxed 20 starts, with the guest or its neighbours pushed off each site. r²SCAN relaxed every atom, from each ideal site, shaken and without symmetry. The plane waves faded out smoothly about a cutoff of 390 eV, with Gaussian smearing of 0.01 eV, and energies are taken to zero width. The k-mesh was 2×2×1, shifted off Γ. The DFT code's search for lower electronic states ran on each final structure, and included magnetic ones. HSE06 and PBEsol repeated the main sites as single points on r²SCAN's structures, at 300 and 300 eV. The structures were scaled by 0.991 for PBEsol, which brings the pure host to that functional's own volume. There is no spin–orbit coupling, and no vibration or temperature. Neighbours are listed out to 3.10 Å, or to 1.22 times the nearest one's distance if that is more.", "known_errors": "No segregation energy has been checked against a measurement. Wider or longer cells moved ten guests' energies by 0.003 eV (3%) on average, and at most by 0.019. A search with about three times the starts, and harder shakes, changed one of 32 cases drawn at random by over 0.01 eV: an interstitial H, by 0.08. None of those guests had a lone pair.", "segregation_energy_on_the_site_nearest_the_fault's_middle_eV": {"r2SCAN": 0.038, "HSE06": 0.04, "PBEsol": 0.037}, "agreement": "The methods agree on the sign. They span 0.003, or 8% of their mean size.", "lowest_site_near_the_fault": {"height_ang": -2.97, "segregation_energy_eV": {"r2SCAN": 0.001, "HSE06": 0.002, "PBEsol": 0.002}}, "sites": [{"height_ang": 0.42, "segregation_energy_eV": {"r2SCAN": 0.038, "HSE06": 0.04, "PBEsol": 0.037}, "r2SCAN": {"without_the_guest": {"stacking": "cubic", "neighbours_ang": "3 S at 2.545, 1 S at 2.550", "bader_charge_e": 0.94}, "neighbours_ang": "4 S at 2.319", "move_off_the_site_ang": 0.01, "bader_charge_e": 1.34, "gap_on_a_mesh_that_misses_the_band_edges_eV": 2.0}}, {"height_ang": -2.97, "segregation_energy_eV": {"r2SCAN": 0.001, "HSE06": 0.002, "PBEsol": 0.002}, "r2SCAN": {"without_the_guest": {"stacking": "cubic", "neighbours_ang": "3 S at 2.544, 1 S at 2.550", "bader_charge_e": 0.94}, "neighbours_ang": "4 S at 2.318", "move_off_the_site_ang": 0.0, "bader_charge_e": 1.34, "gap_on_a_mesh_that_misses_the_band_edges_eV": 2.04}}, {"height_ang": 3.8, "segregation_energy_eV": {"r2SCAN": 0.074}, "r2SCAN": {"without_the_guest": {"stacking": "hexagonal", "neighbours_ang": "4 S at 2.547", "bader_charge_e": 0.94}, "neighbours_ang": "4 S at 2.320", "move_off_the_site_ang": 0.01, "bader_charge_e": 1.34, "gap_on_a_mesh_that_misses_the_band_edges_eV": 1.99}}, {"height_ang": 10.57, "segregation_energy_eV": {"r2SCAN": 0.079}, "r2SCAN": {"without_the_guest": {"stacking": "hexagonal", "neighbours_ang": "4 S at 2.546", "bader_charge_e": 0.95}, "neighbours_ang": "4 S at 2.319", "move_off_the_site_ang": 0.0, "bader_charge_e": 1.35, "gap_on_a_mesh_that_misses_the_band_edges_eV": 2.04}}, {"height_ang": -13.12, "role": "the reference", "stands_at_eV": 0.0, "r2SCAN": {"without_the_guest": {"stacking": "hexagonal", "neighbours_ang": "4 S at 2.546", "bader_charge_e": 0.95}, "neighbours_ang": "4 S at 2.319", "move_off_the_site_ang": 0.0, "bader_charge_e": 1.35, "gap_on_a_mesh_that_misses_the_band_edges_eV": 2.07}}], "clean_fault_r2SCAN": {"energy_mJ_per_m2": 12.5, "expansion_along_the_normal_ang": 0.011, "volume_for_each_site_ang3": 25.41}, "perfect_crystal_r2SCAN": {"space_group": "P6_3mc (186)", "unstrained_cell_to_which_the_indices_refer": {"a_ang": 4.164, "b_ang": 4.164, "c_ang": 6.765, "alpha": 90.0, "beta": 90.0, "gamma": 120.0}, "bulk_modulus_at_fixed_shape_and_sites_GPa": 60, "unstrained_gap_eV": 1.64}, "structures_r2SCAN": {"about": "The atoms are those nearest the guest, in Å from it, with z along the fault's normal.", "cell_ang": [[12.492, -7.212, 0.0], [0.0, 14.424, 0.0], [-2.082, -1.202, 27.071]], "at_a_height_of_0.42_ang": ["Ga 0.000 0.000 0.000", "S 0.000 0.000 2.317", "S -1.896 -1.095 -0.768", "S 0.000 2.189 -0.768", "S 1.896 -1.095 -0.768", "Cd -2.092 1.207 3.344", "Cd 0.000 -2.415 3.344", "Cd 2.092 1.208 3.344", "Cd -2.041 -1.178 -3.394", "Cd 2.042 -1.178 -3.394", "Cd 0.000 2.358 -3.394", "Cd -4.140 0.030 0.008", "Cd 2.097 3.571 0.008", "Cd 4.141 0.031 0.007", "Cd -2.043 -3.602 0.008", "Cd 2.044 -3.601 0.008", "Cd -2.096 3.571 0.008"], "at_the_reference": ["Ga 0.000 0.000 0.000", "S 0.000 0.000 2.318", "S 1.895 1.094 -0.767", "S 0.000 -2.189 -0.767", "S -1.895 1.094 -0.768", "Cd 2.091 1.207 3.342", "Cd 0.000 -2.415 3.343", "Cd -2.091 1.208 3.342", "Cd 2.051 1.184 -3.391", "Cd 0.000 -2.368 -3.391", "Cd -2.051 1.184 -3.391", "Cd 2.040 3.604 0.006", "Cd 4.141 -0.035 0.006", "Cd -2.100 -3.569 0.007", "Cd 2.101 -3.569 0.006", "Cd -4.140 -0.035 0.006", "Cd -2.040 3.604 0.006", "S 0.000 0.000 -4.258"]}, "run_times": ["r²SCAN relaxation of the perfect crystal, in the DFT code (4 atoms): 13 s on 8 vCPUs (AMD EPYC).", "r²SCAN relaxation of a fault, with single points of it and of the perfect crystal, in the DFT code, 2 runs (16 to 28 atoms): 48 to 84 s each on 16 vCPUs (AMD EPYC).", "a search of a guest's sites and forms on the learned potential PET-MAD (192 atoms): 65 s on 16 vCPUs (Intel Xeon).", "r²SCAN runs of the wide cell without a guest, in the DFT code, 2 runs (192 atoms): 115 to 212 s each on 16 vCPUs (Intel Xeon).", "r²SCAN relaxation and single point of a guest at one site, in the DFT code, 5 runs (192 atoms): 310 to 1,354 s each on 16 vCPUs (AMD EPYC, Intel Xeon).", "HSE06 single points on r²SCAN's structures, in the DFT code (192 atoms): 2,826 s on 32 vCPUs (AMD EPYC 9755).", "PBEsol search for the perfect crystal's volume, in the DFT code (4 atoms): 5 s on 8 vCPUs (AMD EPYC).", "PBEsol single points on r²SCAN's structures, in the DFT code, 3 runs (192 atoms): 164 to 409 s each on 16 vCPUs (AMD EPYC, Intel Xeon)."]}